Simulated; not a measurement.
{"property": "segregation of a dopant, solute or vacancy to a planar fault", "host": "Si", "host_structure": "diamond-cubic", "fault": "intrinsic stacking fault on (1 1 1)", "guest": "interstitial Pd, neutral", "series": ["Interstitials at the intrinsic stacking fault on (1 1 1) in diamond-cubic Si"], "definition": "A segregation energy is that of the cell with the guest at a site, less that with it at the reference, 10.6 Å from the fault's middle. A negative one means that the fault binds the guest. The record is for this charge alone, which needn't be the stable one.", "method": "r²SCAN in VASP 6.6.1, with plane waves and PAW, in a fixed periodic cell of 192 sites, in which the faults lie 25 Å apart and the guest 13.3 Å from its images. The learned potential PET-MAD, which knows no charge, relaxed 17 starts, in the empty spheres and bonds near the fault and far from it. r²SCAN relaxed every atom from 11 starts, among them the potential's lowest forms, shaken and without symmetry. It took the PAW files Si and Pd, and our own optimiser moved the atoms. Any Bader charges are critic2's, on VASP's grid, and any moments are within the PAW spheres. The plane waves had a cutoff of 350 eV, with Gaussian smearing of 0.01 eV, and energies are taken to zero width. The k-mesh was 2×2×1, shifted off Γ. Each final structure was run with and without spin, unless it had closed shells and a gap of over 0.4 eV, and the lower state kept. HSE06 and PBEsol repeated the main sites as single points on r²SCAN's structures, at 350 and 350 eV. The structures were scaled by 0.999 for PBEsol, which brings the pure host to that functional's own volume. HSE06 began from r²SCAN's spin, at the one k-point (¼, ¼, ¼) and with a coarser grid for the orbitals, and its energies add r²SCAN's change from those to its own mesh and grid. There is no spin–orbit coupling, and no vibration or temperature. Neighbours are listed out to 2.87 Å, or to 1.22 times the nearest one's distance if that is more. The clean fault's and the perfect crystal's values are from smaller cells, with their own meshes and cutoffs.", "known_errors": "No segregation energy has been checked against a measurement. Wider or longer cells moved ten guests' energies by 0.003 eV (3%) on average, and at most by 0.019. A search with about three times the starts, and harder shakes, changed one of 32 cases drawn at random by over 0.01 eV: an interstitial H, by 0.08. None of those guests had a lone pair. Any checks and tests that are quoted were made in another program, our DFT code, on like cells. On 33 cases in semiconductors, the two programs' segregation energies differed on average by 0.005 eV (2%) in r²SCAN and 0.004 (2%) in HSE06, and at most by 0.04 of 1.5 eV.", "segregation_energy_on_the_lowest_site_found_in_the_fault's_own_layers_eV": {"r2SCAN": -0.14, "HSE06": -0.101, "PBEsol": -0.024}, "agreement": "The methods agree on the sign. They span 0.116, or 131% of their mean size.", "sites": [{"height_ang": -0.12, "segregation_energy_eV": {"r2SCAN": -0.14, "HSE06": -0.101, "PBEsol": -0.024}, "r2SCAN": {"neighbours_ang": "3 Si at 2.382, 3 Si at 2.407", "bader_charge_e": -0.7, "gap_on_a_mesh_that_misses_the_band_edges_eV": 0.86}}, {"height_ang": -1.58, "segregation_energy_eV": {"r2SCAN": 0.037}, "r2SCAN": {"neighbours_ang": "2 Si at 2.318, 2 Si at 2.521, 2 Si at 2.532, 2 Si at 2.544", "bader_charge_e": -0.7, "gap_on_a_mesh_that_misses_the_band_edges_eV": 0.93}}, {"height_ang": -1.58, "segregation_energy_eV": {"r2SCAN": 0.056}, "r2SCAN": {"neighbours_ang": "2 Si at 2.373, 2 Si at 2.397, 2 Si at 2.402", "bader_charge_e": -0.8, "gap_on_a_mesh_that_misses_the_band_edges_eV": 0.88}}, {"height_ang": -2.67, "segregation_energy_eV": {"r2SCAN": -0.058}, "r2SCAN": {"neighbours_ang": "3 Si at 2.368, 3 Si at 2.468", "bader_charge_e": -0.6, "gap_on_a_mesh_that_misses_the_band_edges_eV": 0.9}}, {"height_ang": -10.64, "role": "the reference", "stands_at_eV": 0.0, "r2SCAN": {"neighbours_ang": "1 Si at 2.449, 2 Si at 2.460, 1 Si at 2.465, 2 Si at 2.729, 1 Si at 2.736, 1 Si at 2.747, 2 Si at 2.755", "bader_charge_e": -0.4, "gap_on_a_mesh_that_misses_the_band_edges_eV": 1.0}}, {"height_ang": -11.39, "segregation_energy_eV": {"r2SCAN": 0.001}, "r2SCAN": {"neighbours_ang": "2 Si at 2.454, 1 Si at 2.459, 1 Si at 2.467, 1 Si at 2.727, 1 Si at 2.732, 1 Si at 2.739, 1 Si at 2.744, 1 Si at 2.752, 1 Si at 2.757", "bader_charge_e": -0.4, "gap_on_a_mesh_that_misses_the_band_edges_eV": 1.0}}], "relaxation_volume_at_the_reference_from_the_cell's_pressure_r2SCAN_ang3": 7.8, "clean_fault_r2SCAN": {"energy_mJ_per_m2": 55.2, "expansion_along_the_normal_ang": 0.042, "volume_for_each_site_ang3": 20.16}, "perfect_crystal_r2SCAN": {"space_group": "Fd-3m (227)", "unstrained_cell_to_which_the_indices_refer": {"a_ang": 5.44, "b_ang": 5.44, "c_ang": 5.44, "alpha": 90.0, "beta": 90.0, "gamma": 90.0}, "bulk_modulus_at_fixed_shape_and_sites_GPa": 98, "unstrained_gap_on_its_own_denser_mesh_eV": 0.78}, "structures_r2SCAN": {"about": "The atoms are those nearest the guest, in Å from it, with z along the fault's normal.", "cell_ang": [[11.54, -6.663, 0.0], [0.0, 13.325, 0.0], [0.0, 0.0, 25.168]], "at_a_height_of_-0.12_ang": ["Pd 0.000 0.000 0.000", "Si 2.046 1.181 -0.302", "Si -2.046 1.183 -0.301", "Si 0.001 -2.364 -0.301", "Si -2.029 -1.173 0.542", "Si -0.001 2.345 0.542", "Si 2.030 -1.174 0.542", "Si -1.951 1.127 -2.661", "Si 0.000 -2.253 -2.661", "Si 1.952 1.127 -2.662", "Si -1.948 -1.125 2.896", "Si 0.000 2.250 2.896", "Si 1.949 -1.125 2.896", "Si -1.918 -1.108 -3.430", "Si 0.000 2.215 -3.430", "Si 1.918 -1.108 -3.430", "Si -1.918 1.108 3.666", "Si 0.001 -2.215 3.666", "Si 1.919 1.108 3.666"], "at_the_reference": ["Pd 0.000 0.000 0.000", "Si -0.004 -0.006 -2.449", "Si -0.004 2.311 0.839", "Si 2.000 -1.163 0.838", "Si -2.006 -1.161 0.838", "Si -0.004 2.233 -1.567", "Si 1.933 -1.124 -1.567", "Si -1.941 -1.124 -1.567", "Si 1.933 1.113 1.603", "Si -1.941 1.114 1.603", "Si -0.003 -2.242 1.603"]}, "run_times": ["r²SCAN relaxation of the perfect crystal, in VASP (2 atoms): 40 s on 16 vCPUs (AMD EPYC).", "r²SCAN relaxation of a fault, with single points of it and of the perfect crystal, in VASP (16 atoms): 158 s on 32 vCPUs (AMD EPYC).", "a search of a guest's sites and forms on the learned potential PET-MAD (192 atoms): 146 s on 16 vCPUs (AMD EPYC).", "r²SCAN runs of the wide cell without a guest, in VASP, 2 runs (192 atoms): 445 to 1,831 s each on 32 vCPUs (AMD EPYC, Intel Xeon).", "r²SCAN relaxation and single point of a guest at one site, in VASP, 11 runs (193 atoms): 1,706 to 5,330 s each on 32 vCPUs (AMD EPYC).", "HSE06 single points on r²SCAN's structures, in VASP, 2 runs (193 atoms): 860 to 969 s each on 32 vCPUs (AMD EPYC).", "PBEsol search for the perfect crystal's volume, in VASP (2 atoms): 10 s on 16 vCPUs (Intel Xeon).", "PBEsol single points on r²SCAN's structures, in VASP, 2 runs (193 atoms): 240 to 242 s each on 32 vCPUs (AMD EPYC, Intel Xeon)."]}